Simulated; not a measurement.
{"formula": "TiNbTe4", "space_group": "C2/m", "property": "plasma frequency and Fermi velocity", "method": {"name": "r²SCAN+rVV10", "program": "The DFT code and BoltzTraP2 26.3.1", "known_error": "In our tests on 28 metals, its plasma frequencies missed the measured ones by 13% in the median and were mostly too high, most of all in the magnets Fe and FeSn, at 1.7 and 2.6 times the measured."}, "notes": ["BoltzTraP2 interpolated the bands from 947 irreducible k-points. The sums over the Fermi surface are at 300 K, without spin–orbit coupling. The plasma frequency is Drude's, unscreened. All electrons are taken to have one mean free path λ, which isn't calculated. Correlations that make electrons heavier are left out."], "structure": {"cell": {"a": 15.003, "b": 3.735, "c": 6.47, "beta": 115.59}, "sites": [["Ti", "2a", 0, 0, 0], ["Nb", "2d", 0, 0.5, 0.5], ["Te", "4i", 0.1307, 0, 0.8018], ["Te", "4i", 0.3707, 0, 0.7078]], "relaxed_in": "r²SCAN+rVV10", "starting_structure": "a guess, made by putting other elements into a structure that a learned potential had relaxed, and scaling its cell"}, "values": {"plasma_frequency_eV": 3.27, "rms_fermi_velocity_1e5_m_per_s": 4.41, "resistivity_times_mean_free_path_1e-16_ohm_m2": 21.2, "lowest_plasma_frequency_eV": 1.6, "highest_plasma_frequency_eV": 4.03, "resistivity_times_mean_free_path_along_best_axis_1e-16_ohm_m2": 14.6, "resistivity_times_mean_free_path_along_worst_axis_1e-16_ohm_m2": 70.9}, "ground_state": {"method": "r²SCAN+rVV10", "program": "dft", "energy_above_hull_meV_per_atom": 27, "magnetic_order": "none"}, "notes_on_the_results": {"notes": ["The plasma frequency is 4.03 eV at 2° from c, 3.64 along b and 1.60 at 2° from the normal to the bc plane, with a root mean square of 3.27. On their own k-mesh, these sums have 0.57 states per eV and atom at the Fermi level.", "The resistivity times λ is 14.6 × 10⁻¹⁶ Ω m² along c, 17.0 along b and 70.9 normal to the bc plane, with a harmonic mean of 21.2."]}, "run_times": {"this_property": ["r²SCAN+rVV10 single point with band energies, 5 runs (6 atoms, 288 k-points): from 11 s (bands at 128 k-points) to 45 s (bands at 320 k-points) on 16 vCPUs (Intel Xeon), summing to 1.7 min.", "BoltzTraP2, band interpolation and Boltzmann transport, 3 runs (6 atoms, 4 bands): from 2 s (128 irreducible k-points) to 5 s (947 irreducible k-points) on 4 vCPUs (AMD EPYC), summing to 10 s.", "Together these used 28 vCPU-minutes."]}}